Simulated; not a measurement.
{"series": "Adsorption of Hacac on H-ended Si, beyond DFT", "what_changes": "the face", "about": "These values are gathered from the members' own records, and the series may have further members that aren't given here. A pair of members is compared in the methods that have both. The methods disagree on it if two put it in opposite orders, each by more than any stated margin, and it's otherwise too close to tell if one is within that margin. Signs are counted likewise. A percentage is null where the mean size is within the margin. Agreement between methods doesn't show that they're right.", "quantities": [{"quantity": "adsorption energy, in eV", "methods_and_checks": ["Plane-wave PAW DFT, with one adsorbate in a periodic slab's cell. A learned potential proposed the poses, r²SCAN+rVV10 relaxed the best, and the other functionals took its lowest structure, which they relaxed again on metals and left as it was elsewhere, so another form may be lower in them. Each value is for the lowest structure found in which the adsorbate stays whole, counted from the clean slab and the free adsorbate, and is negative for binding. A member that reacted in every start, or in effect in its lowest structure, is missing. Reactions weren't searched for and no barrier was calculated, so a member with no remark on a lower product may be only metastable too. Members can also differ in their cell, as each one's coverage shows, and unlike surfaces in their slab's thickness and in how fully they're ended. The methods beyond DFT are single points on r²SCAN+rVV10's structures. The RPA takes the whole slab and PBEsol's orbitals, and rSE adds renormalised single excitations. A CCSD(T)-corrected value is RPA+rSE's on the slab, or failing that r²SCAN+rVV10's, plus CCSD(T)'s difference from it on a capped cluster."], "members": [{"member": "Si(100)-(2×1), with one H on each dimer atom", "note": "0.8 per nm²; no bond to the surface; the search also met a lower product of a reaction, at -1.13 eV in r²SCAN+rVV10; in r²SCAN+rVV10 its class is unchecked against measurements; in RPA+rSE its class is unchecked against measurements", "RPA+rSE": -0.45, "RPA": -0.32, "r²SCAN+rVV10": -0.39, "rev-vdW-DF2": -0.35, "RPBE-D3": -0.28, "HSE06-D3": -0.44, "ωB97M-V": -0.55}, {"member": "Si(111), with one H on each top Si atom", "note": "0.9 per nm²; no bond to the surface; the search also met a lower product of a reaction, at -1.09 eV in r²SCAN+rVV10; in r²SCAN+rVV10 its class is unchecked against measurements; in CCSD(T) its class is unchecked against measurements", "CCSD(T)-corrected": -0.35, "RPA+rSE": -0.35, "RPA": -0.28, "r²SCAN+rVV10": -0.35, "rev-vdW-DF2": -0.36, "RPBE-D3": -0.34, "HSE06-D3": -0.43, "ωB97M-V": -0.43}], "agreement": {"margin": 0.05, "all methods": {"on_each_member's_sign": {"agree": 2, "disagree": 0}, "on_each_pair's_order": {"agree": 0, "disagree": 1}}, "RPA against RPA+rSE": {"on_each_member's_sign": {"agree": 2, "disagree": 0}, "on_each_pair's_order": {"agree": 0, "disagree": 0, "too_close_to_tell": 1}, "mean_difference": 0.1, "mean_absolute_difference_as_percent_of_the_mean_size": 25.0, "mean_absolute_difference_in_changes_between_members_as_percent_of_their_mean_size": 60.0}, "r²SCAN+rVV10 against RPA+rSE": {"on_each_member's_sign": {"agree": 2, "disagree": 0}, "on_each_pair's_order": {"agree": 0, "disagree": 0, "too_close_to_tell": 1}, "mean_difference": 0.03, "mean_absolute_difference_as_percent_of_the_mean_size": 7.5, "mean_absolute_difference_in_changes_between_members_as_percent_of_their_mean_size": 60.0}, "rev-vdW-DF2 against RPA+rSE": {"on_each_member's_sign": {"agree": 2, "disagree": 0}, "on_each_pair's_order": {"agree": 0, "disagree": 0, "too_close_to_tell": 1}, "mean_difference": 0.045, "mean_absolute_difference_as_percent_of_the_mean_size": 13.8, "mean_absolute_difference_in_changes_between_members_as_percent_of_their_mean_size": 110.0}, "RPBE-D3 against RPA+rSE": {"on_each_member's_sign": {"agree": 2, "disagree": 0}, "on_each_pair's_order": {"agree": 0, "disagree": 1}, "mean_difference": 0.09, "mean_absolute_difference_as_percent_of_the_mean_size": 22.5, "mean_absolute_difference_in_changes_between_members_as_percent_of_their_mean_size": 160.0}, "HSE06-D3 against RPA+rSE": {"on_each_member's_sign": {"agree": 2, "disagree": 0}, "on_each_pair's_order": {"agree": 0, "disagree": 0, "too_close_to_tell": 1}, "mean_difference": -0.035, "mean_absolute_difference_as_percent_of_the_mean_size": 11.3, "mean_absolute_difference_in_changes_between_members_as_percent_of_their_mean_size": 90.0}, "ωB97M-V against RPA+rSE": {"on_each_member's_sign": {"agree": 2, "disagree": 0}, "on_each_pair's_order": {"agree": 1, "disagree": 0}, "mean_difference": -0.09, "mean_absolute_difference_as_percent_of_the_mean_size": 22.5, "mean_absolute_difference_in_changes_between_members_as_percent_of_their_mean_size": 20.0}}}]}